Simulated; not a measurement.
{"material": "P6₃/mmc TaS₂(0001) on Fm-3m Mg₂Ge(111)", "family": "metals on semiconductors and insulators", "design": {"substrate": "Mg2Ge", "film": "TaS2", "fit": 1}, "method": "One abrupt interface between two stoichiometric slabs in vacuum, at 0 K, with the film strained to the substrate. Indices are on the axes of each space group's standard setting. Each crystal was relaxed beforehand in r²SCAN+rVV10 in VASP. The learned potential PET-MAD ranked its faces and endings, and with D3 chose the arrangement, and but for magnetic metals and some other magnets set the film's thinning and inner displacements and each slab's far face, which DFT holds as they are. r²SCAN+rVV10 in our DFT code (PAW, 480 eV, dipole correction) relaxed up to 6 Å on each side of the interface, and the same atoms of each slab alone, for up to three pairs of endings. The values are those of the pair with the highest work of separation less the cost of its two cuts, which is the potential's less what the bare slabs gain in DFT. Band edges are those of the unstrained bulk crystals in HSE06, plus any spin–orbit shift from r²SCAN in VASP, lined up by the atoms' potentials in each slab's middle, and followed to the interface along any field there.", "check_against_measurements": {"summary": "The barriers were compared with published measurements on 249 pairs, whatever face was measured and with a pair's two barriers related by its measured gap, and were 0.45 eV off for electrons and 0.53 for holes (root mean square), with the largest misses on wide gaps. Their differences between two substrates under one metal beat predicting none, though for electrons only narrowly without the gaps of over 5 eV, but those between two metals on one substrate didn't: they were 0.44 eV off against 0.38, though 70% of those measured at 0.2 eV or more had the right sign. The works were compared with those of 62 pairs, mostly from liquid drops on ceramics or glass and then raised by 28% (the median by which the solid metals' calculated surface energies exceed their liquids' measured surface tensions), and were 0.76 J/m² too high on average, most of all on nitrides, SiC and diamond, and their differences were worse than predicting none (1.04 against 0.54 J/m²). The dipole is unchecked. Where two metals' barriers were calculated to differ by 0.65 eV or more, the measured difference was typically a third of that, so a ranking of metals is the calculation's, and may not hold in real contacts. The 25 electron barriers that were calculated at 0.6 eV or less, with 1.5 eV or more for holes, were 0.5 eV too low on average. About a fifth of the library was added after this comparison: most of its magnets, ordered alloys and semimetals, every crystal of over 24 atoms, and those with Pr, Nd or a noble gas. Eleven electron barriers with those metals, seven of them Cr's, were then 0.77 eV off, or 0.43 without Cr on BN, which was 2.2 eV too low. Three more were stopped unfinished.", "properties": {"electron barrier": {"bar": "missed, with an error in a change of substrate of 0.63 eV, against a bar of 0.40 and 1.31 for predicting no change", "least_change_taken_as_resolved": "0.65 eV"}, "hole barrier": {"bar": "missed, with an error in a change of substrate of 0.80 eV, against a bar of 0.40 and 1.71 for predicting no change", "least_change_taken_as_resolved": "0.8 eV"}}, "failed": {"a barrier's change between two metals on one substrate": "an error of 0.44 eV, against a bar of 0.40 and 0.38 for predicting no change", "work of separation": "an error in a change of 1.04 J/m², against a bar of 0.45 and 0.54 for predicting no change"}}, "known_limit": "Against measurements of liquid metals on crystals with a gap, this method's works of separation did worse than predicting no change. They are those of ideal, clean faces, and can be many times the measured ones, above all on diamond, SiC and nitrides. Our DFT code often warns that a k-mesh, which is shifted off Γ, lacks the crystal's symmetry. For 107 bulk crystals with that warning, the HSE06 gaps were within 0.1 eV of VASP's. Its effect on the slabs is untested.", "warnings": ["Nothing tests how far the two crystals would react in time, or whether this interface could be grown. Other faces, endings or oxygen contents can give very different values."], "caution": "Some of these results are doubtful; see the notes after them.", "substrate": {"formula": "Mg2Ge", "space_group": "Fm-3m", "lattice_lengths_A": [6.343, 6.343, 6.343], "face": "(111)", "cells_in_the_ending": 1, "outer_planes_before_relaxing": "Mg, Ge at 0.9 Å, Mg at 1.8 Å", "on_the_relaxed_bare_face": "each element's outermost atom lies at a depth of 0.0 Å for Mg and 0.7 Å for Ge", "hse06_gap_eV": 0.42, "r2scan_rvv10_gap_without_spin_orbit_coupling_eV": 0.39, "spin_orbit_coupling_included": true, "bare_ionisation_energy_eV": 3.28, "bare_electron_affinity_eV": 2.86}, "film": {"formula": "TaS2", "space_group": "P6_3/mmc", "lattice_lengths_A": [3.322, 3.322, 12.152], "face": "(0001)", "cells_in_the_ending": 1, "outer_planes_before_relaxing": "S, Ta at 1.6 Å", "on_the_relaxed_bare_face": "each element's outermost atom lies at a depth of 0.0 Å for S and 1.5 Å for Ta", "note": "The lattice lengths are the unstrained crystal's, and the bare levels the strained film's.", "bare_work_function_eV": 6.17}, "fit": "7 cells of TaS₂(0001) on 4 of Mg₂Ge(111), with [41-50] along [10-1], in 69.7 Å² and 126 atoms; the film is strained by +2.1% and +2.1% in the plane and −1.5% along its normal", "values": {"electron_barrier_eV": 0.51, "hole_barrier_eV": -0.09, "work_of_separation_J_per_m2": 1.12, "shortest_distance_across_A": 2.45, "interface_dipole_eV": 2.8}, "standard_errors": {"electron_barrier_eV": 0.2, "hole_barrier_eV": 0.2, "interface_dipole_eV": 0.2}, "definitions": {"electron_barrier_eV": "The substrate's conduction edge less the Fermi level.", "hole_barrier_eV": "The Fermi level less the substrate's valence edge.", "work_of_separation_J_per_m2": "The energy to part the interface into two relaxed slabs, with the film still strained.", "shortest_distance_across_A": "The shortest distance between an atom of the substrate and one of the film.", "interface_dipole_eV": "How far joining raises the film's levels against the substrate's, from where a common vacuum level puts them.", "standard_errors": "Rough allowances for tied endings, a field in a slab, charge in r²SCAN's bands or a semimetal's gap on the k-mesh. They aren't statistical, and leave out the method's own error."}, "search": ["the learned potential PET-MAD, with D3's dispersion, relaxed 32 placings, and has a work of separation of 1.32 J/m² for this one", "Mg₂Ge ends, before relaxing and in one cell of its face, in Mg, Ge at 0.9 Å, Mg at 1.8 Å", "TaS₂ ends, before relaxing and in one cell of its face, in S, Ta at 1.6 Å"], "other_endings": [], "bonding": "shortest distance across 2.45 Å (S–Mg, the film's atom first); contacts within 1.17 times their covalent radii and 0.7 Å of both atoms' shortest: S–Mg 10.0 per nm² at 2.45–2.69 Å", "structure": {"cell_A": [[8.97, 0.0, 0.0], [-4.485, 7.768, 0.0], [0.0, 0.0, 50.4]], "symbols": "Mg Ge Mg Mg Ge Mg Mg Ge Mg Mg Ge Mg Mg Ge Mg Mg Ge Mg Mg Ge Mg Mg Ge Mg Mg Ge Mg Mg Ge Mg Mg Ge Mg Mg Ge Mg Mg Ge Mg Mg Ge Mg Mg Ge Mg Mg Ge Mg Mg Ge Mg Mg Ge Mg Mg Ge Mg Mg Ge Mg Mg Ge Mg Mg Ge Mg Mg Ge Mg Mg Ge Mg Mg Ge Mg Mg Ge Mg Mg Ge Mg Mg Ge Mg S Ta S S Ta S S Ta S S Ta S S Ta S S Ta S S Ta S S Ta S S Ta S S Ta S S Ta S S Ta S S Ta S S Ta S", "substrate_atoms": 84, "positions_from_the_learned_potential_A": [[-0.0, 2.59, 7.62], [4.48, 7.77, 8.32], [2.24, 1.3, 9.32], [-4.48, 7.77, 11.12], [2.24, 1.29, 12.06], [-0.0, 2.59, 12.96], [2.24, 1.29, 14.79], [0.0, 2.59, 15.7], [0.0, 0.0, 16.62], [0.0, 2.59, 18.45], [0.0, 0.0, 19.36], [2.24, 1.29, 20.28], [0.0, 0.0, 22.11], [2.24, 1.29, 23.03], [0.0, 2.59, 23.94], [2.24, 1.29, 25.77], [-0.01, 2.58, 26.66], [-4.47, 7.76, 27.65], [-0.04, 2.59, 29.54], [4.49, 7.75, 30.34], [2.25, 1.29, 31.26], [-2.24, 6.47, 7.62], [6.73, 3.88, 8.32], [0.0, 5.18, 9.32], [-2.24, 3.88, 11.12], [0.0, 5.18, 12.06], [-2.24, 6.47, 12.96], [-0.0, 5.18, 14.79], [-2.24, 6.47, 15.7], [-2.24, 3.88, 16.62], [-2.24, 6.47, 18.45], [-2.24, 3.88, 19.36], [-0.0, 5.18, 20.28], [-2.24, 3.88, 22.11], [0.0, 5.18, 23.03], [-2.24, 6.47, 23.94], [0.0, 5.18, 25.77], [-2.23, 6.47, 26.66], [-2.24, 3.89, 27.66], [-2.22, 6.44, 29.54], [-2.24, 3.88, 30.37], [0.03, 5.15, 31.59], [4.48, 2.59, 7.62], [-0.0, 7.77, 8.32], [6.73, 1.3, 9.32], [0.0, 7.77, 11.12], [6.73, 1.29, 12.06], [4.48, 2.59, 12.96], [6.73, 1.29, 14.79], [4.48, 2.59, 15.7], [4.48, 0.0, 16.62], [4.48, 2.59, 18.45], [4.48, 0.0, 19.36], [6.73, 1.29, 20.28], [4.48, 0.0, 22.11], [6.73, 1.29, 23.03], [4.48, 2.59, 23.94], [6.73, 1.29, 25.77], [4.48, 2.6, 26.66], [4.49, 0.02, 27.65], [4.5, 2.63, 29.54], [4.5, 0.01, 30.33], [6.68, 1.29, 31.59], [2.24, 6.47, 7.62], [2.24, 3.88, 8.32], [4.49, 5.18, 9.32], [2.24, 3.88, 11.12], [4.48, 5.18, 12.06], [2.24, 6.47, 12.96], [4.48, 5.18, 14.79], [2.24, 6.47, 15.7], [2.24, 3.88, 16.62], [2.24, 6.47, 18.45], [2.24, 3.88, 19.36], [4.48, 5.18, 20.28], [2.24, 3.88, 22.11], [4.48, 5.18, 23.03], [2.24, 6.47, 23.94], [4.48, 5.18, 25.77], [2.24, 6.47, 26.66], [2.23, 3.88, 27.65], [2.24, 6.47, 29.53], [2.23, 3.89, 30.34], [4.51, 5.22, 31.59], [2.28, 6.52, 42.78], [6.13, 0.61, 41.24], [2.28, 6.53, 39.72], [0.33, 6.85, 36.78], [6.1, 0.56, 35.26], [0.33, 6.81, 33.71], [-0.92, 5.41, 42.78], [-1.56, 7.27, 41.24], [-0.92, 5.42, 39.72], [-2.86, 5.74, 36.76], [-1.59, 7.2, 35.24], [-2.89, 5.73, 33.68], [1.64, 3.19, 42.78], [1.0, 5.05, 41.24], [1.64, 3.2, 39.72], [-0.3, 3.53, 36.76], [1.0, 5.0, 35.26], [-0.3, 3.56, 33.69], [4.85, 4.3, 42.78], [4.2, 6.16, 41.24], [4.84, 4.31, 39.72], [2.91, 4.63, 36.77], [4.18, 6.13, 35.26], [2.95, 4.65, 33.71], [7.41, 2.08, 42.78], [-2.2, 3.94, 41.24], [7.41, 2.09, 39.72], [5.47, 2.42, 36.76], [-2.22, 3.9, 35.24], [5.49, 2.4, 33.69], [-3.48, 7.63, 42.78], [0.36, 1.72, 41.24], [-3.48, 7.64, 39.72], [8.03, 0.21, 36.78], [0.33, 1.69, 35.24], [7.99, 0.23, 33.71], [4.21, 0.98, 42.78], [3.56, 2.83, 41.24], [4.2, 0.98, 39.72], [2.26, 1.31, 36.74], [3.57, 2.79, 35.24], [2.26, 1.31, 33.73]], "relaxed_positions_A": [[-0.0, 2.59, 7.62], [4.48, 7.77, 8.32], [2.24, 1.3, 9.32], [-4.48, 7.77, 11.12], [2.24, 1.29, 12.06], [0.0, 2.59, 12.96], [2.24, 1.29, 14.79], [0.0, 2.59, 15.7], [0.0, 0.0, 16.62], [0.0, 2.59, 18.45], [0.0, 0.0, 19.36], [2.24, 1.29, 20.28], [0.0, 0.0, 22.11], [2.24, 1.29, 23.03], [0.0, 2.59, 23.94], [2.24, 1.29, 25.77], [0.0, 2.58, 26.67], [-4.47, 7.75, 27.63], [-0.05, 2.58, 29.52], [4.5, 7.73, 30.34], [2.28, 1.28, 31.29], [-2.24, 6.47, 7.62], [6.73, 3.88, 8.32], [0.0, 5.18, 9.32], [-2.24, 3.88, 11.12], [0.0, 5.18, 12.06], [-2.24, 6.47, 12.96], [0.0, 5.18, 14.79], [-2.24, 6.47, 15.7], [-2.24, 3.88, 16.62], [-2.24, 6.47, 18.45], [-2.24, 3.88, 19.36], [0.0, 5.18, 20.28], [-2.24, 3.88, 22.11], [0.0, 5.18, 23.03], [-2.24, 6.47, 23.94], [0.0, 5.18, 25.77], [-2.23, 6.47, 26.67], [-2.24, 3.88, 27.64], [-2.22, 6.44, 29.51], [-2.23, 3.88, 30.37], [0.06, 5.11, 31.64], [4.48, 2.59, 7.62], [-0.0, 7.77, 8.32], [6.73, 1.3, 9.32], [0.0, 7.77, 11.12], [6.73, 1.29, 12.06], [4.48, 2.59, 12.96], [6.73, 1.29, 14.79], [4.48, 2.59, 15.7], [4.48, 0.0, 16.62], [4.48, 2.59, 18.45], [4.48, 0.0, 19.36], [6.73, 1.29, 20.28], [4.48, 0.0, 22.11], [6.73, 1.29, 23.03], [4.48, 2.59, 23.94], [6.73, 1.29, 25.77], [4.49, 2.59, 26.67], [4.5, 0.01, 27.63], [4.49, 2.64, 29.51], [4.53, 0.01, 30.34], [6.72, 1.27, 31.64], [2.24, 6.47, 7.62], [2.24, 3.88, 8.32], [4.49, 5.18, 9.32], [2.24, 3.88, 11.12], [4.48, 5.18, 12.06], [2.24, 6.47, 12.96], [4.48, 5.18, 14.79], [2.24, 6.47, 15.7], [2.24, 3.88, 16.62], [2.24, 6.47, 18.45], [2.24, 3.88, 19.36], [4.48, 5.18, 20.28], [2.24, 3.88, 22.11], [4.48, 5.18, 23.03], [2.24, 6.47, 23.94], [4.48, 5.18, 25.77], [2.25, 6.47, 26.67], [2.23, 3.88, 27.63], [2.24, 6.47, 29.52], [2.23, 3.88, 30.34], [4.55, 5.19, 31.63], [2.28, 6.45, 42.78], [6.12, 0.54, 41.24], [2.28, 6.45, 39.72], [0.34, 6.83, 36.78], [6.11, 0.54, 35.27], [0.34, 6.8, 33.71], [-0.92, 5.34, 42.78], [-1.56, 7.19, 41.24], [-0.92, 5.34, 39.72], [-2.86, 5.72, 36.77], [-1.58, 7.18, 35.26], [-2.88, 5.72, 33.69], [1.64, 3.12, 42.78], [1.0, 4.97, 41.24], [1.64, 3.12, 39.72], [-0.29, 3.51, 36.77], [1.0, 5.0, 35.28], [-0.29, 3.53, 33.7], [4.84, 4.23, 42.78], [4.2, 6.08, 41.24], [4.84, 4.23, 39.72], [2.92, 4.61, 36.78], [4.19, 6.11, 35.27], [2.94, 4.63, 33.71], [7.41, 2.01, 42.78], [-2.21, 3.86, 41.24], [7.41, 2.02, 39.72], [5.48, 2.39, 36.77], [-2.22, 3.89, 35.26], [5.5, 2.38, 33.7], [-3.48, 7.56, 42.78], [0.36, 1.64, 41.24], [-3.49, 7.56, 39.72], [8.03, 0.18, 36.78], [0.33, 1.67, 35.26], [8.01, 0.2, 33.71], [4.2, 0.9, 42.78], [3.56, 2.75, 41.24], [4.2, 0.91, 39.72], [2.28, 1.29, 36.75], [3.57, 2.79, 35.26], [2.27, 1.29, 33.74]], "largest_force_eV_per_A": 0.064}, "notes_on_the_results": {"warnings": ["The Fermi level has reached r²SCAN's own valence band, whose carriers hold it back, so the barriers are less sure. The edges are read just behind the relaxed atoms.", "A negative barrier's size isn't reliable, since the edges were corrected after the charge had settled, and the k-mesh misses the band's extremum. It means that there is little or no barrier, and that the other is about the gap."]}, "run_times": ["structure search with the learned potential PET-MAD and D3 (126 atoms): 110 s on 16 vCPUs (AMD EPYC).", "r²SCAN+rVV10 potentials and edges of a bulk crystal in our DFT code (3 atoms): 4 s on 16 vCPUs (AMD EPYC).", "HSE06 band edges of a bulk crystal in our DFT code (3 atoms): 9 s on 16 vCPUs (AMD EPYC).", "r²SCAN+rVV10 relaxation of a slab in our DFT code, 3 runs (42 to 126 atoms): 65 to 285 s each on 16 vCPUs (Intel Xeon).", "r²SCAN+rVV10 single point of a slab in our DFT code, 3 runs (42 to 126 atoms): 64 to 376 s each on 16 vCPUs (Intel Xeon)."]}